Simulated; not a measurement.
{"subject": "Segregation of Al to the Σ5 (210)[001] symmetric tilt boundary of Ir (fcc)", "series": ["Guests at the Σ5 (210)[001] symmetric tilt boundary of Ir (fcc), in which the guest changes", "Al at the grain boundaries of Ir (fcc), in which the boundary changes", "Al at the Σ5 (210)[001] symmetric tilt boundary of fcc metals, in which the host changes"], "method": "Plane-wave PAW r²SCAN, at a cutoff of 570 eV, with no spin–orbit coupling, zero-point energy or entropy. The periodic cell has 150 sites and one guest for every 0.83 nm² of the boundary, 8.6 Å from its images. Its size is fixed, and its second boundary, whose atoms are held, is 13.3 Å away. The learned potential PET-MAD proposed forms at the boundary from 24 starts. r²SCAN relaxed 7 of those forms, mostly the likeliest to be lowest. The perfect crystal, in a cell of 108 sites, was searched likewise. The starts had the guest both on sites and in holes, and an atom that it replaces goes to the perfect crystal. The boundary has more symmetry than the whole cell, so some of the forms that were relaxed may be near copies. Only the lowest of any that match is listed. A guest beside a vacancy wasn't tried, and a large one may lie lower there. Relaxations ran to 0.015 eV/Å, looser than the program's default, on 5 k-points with a Gaussian smearing of 0.25 eV. Each energy is a single point on 25 k-points, at a smearing of 0.15 eV, with a search for lower electronic states, extrapolated to no smearing. In those the program solves a few k-points and interpolates to the rest, which isn't its default, and the search's trials take a coarser mesh. The other cells' meshes are about as dense. The other methods are such single points on r²SCAN's lowest structures, scaled to their own volume of Ir: PBEsol (330 eV, lengths × 0.9959) and RPBE (330 eV, lengths × 1.011). Neighbours are an element's atoms up to 1.25 times as far as its nearest. A segregation energy is a form's energy less that of the guest's lowest form in the perfect crystal, so a negative one means that the boundary binds it. Whether the guest would dissolve or precipitate isn't tested.", "known_errors": "In our tests on 14 cases in metals, twice the area moved the lowest segregation energy by 0.04 eV on average (6% of the mean size, and at most 0.20 eV), and the change in the work of separation by 0.05 eV on average (5% of the mean size, and at most 0.39 eV). Harder searches on other potentials found a form over 0.05 eV lower, in the bulk or at the boundary, in none of 40 random cases, and on the faces in 1 of 40.", "lab_check": "This sort missed its lab check, of segregation energies in metals. Differences between guests' enthalpies in one metal were off by 0.43 eV, or 139% of their measured size. The median of three of our higher-energy boundaries stood for a polycrystal. Ours is the lowest site's energy at 0 K, while a measurement is made hot, and averages over many sites.", "clean_boundary": {"method": "r²SCAN", "crystal": "fcc", "sigma": 5, "disorientation_deg": 36.87, "energy_J_m2": 1.634, "excess_volume_A": 0.4, "work_of_separation_J_m2": 5.07, "roomiest_hole_radius_A": 2.25, "roomiest_hole_radius_in_the_bulk_A": 1.92, "repeat_in_coincidence_cells": 1, "found_by": "A search of 5,099 trials on interatomic potentials, ranked by the learned PET-MAD, varied the grains' slide, the boundary's number of atoms and its repeat, at the crystal's composition. r²SCAN relaxed the lowest candidates, and this is the lowest of those that ended soundly, or the simplest that ties with it."}, "in_the_perfect_crystal": [{"form": "in place of Ir", "r²SCAN": {"site_without_the_guest": {"neighbours": "12 Ir at a mean 2.72 Å", "Voronoi_volume_A3": 14.2}, "guest_to_neighbours_A": {"Ir": [2.71, 2.71, 2.71, 2.71, 2.71, 2.71, 2.71, 2.71, 2.71, 2.71, 2.71, 2.71]}, "guest_Voronoi_volume_A3": 14.1, "largest_move_of_the_host_A": 0.01, "guest_Bader_charge_e": 2.32}}], "at_the_boundary": [{"form": "in place of Ir, 1.2 Å from the plane", "r²SCAN": {"site_without_the_guest": {"neighbours": "10 Ir at a mean 2.69 Å", "Voronoi_volume_A3": 15.0}, "guest_to_neighbours_A": {"Ir": [2.39, 2.57, 2.58, 2.58, 2.68, 2.68, 2.71, 2.73, 2.94, 2.94]}, "guest_Voronoi_volume_A3": 14.8, "largest_move_of_the_host_A": 0.07, "guest_Bader_charge_e": 2.26, "segregation_energy_eV": -0.41}}, {"form": "in place of Ir, 2.8 Å from the plane", "r²SCAN": {"site_without_the_guest": {"neighbours": "12 Ir at a mean 2.73 Å", "Voronoi_volume_A3": 14.3}, "guest_to_neighbours_A": {"Ir": [2.56, 2.56, 2.67, 2.7, 2.7, 2.72, 2.72, 2.77, 2.77, 2.78, 2.78, 2.92]}, "guest_Voronoi_volume_A3": 14.2, "largest_move_of_the_host_A": 0.05, "guest_Bader_charge_e": 2.31, "segregation_energy_eV": -0.16}}, {"form": "in place of Ir, 3.7 Å from the plane (the tightest site)", "r²SCAN": {"site_without_the_guest": {"neighbours": "12 Ir at a mean 2.72 Å", "Voronoi_volume_A3": 14.2}, "guest_to_neighbours_A": {"Ir": [2.63, 2.66, 2.66, 2.67, 2.69, 2.69, 2.69, 2.75, 2.76, 2.76, 2.78, 2.78]}, "guest_Voronoi_volume_A3": 14.0, "largest_move_of_the_host_A": 0.04, "guest_Bader_charge_e": 2.31, "segregation_energy_eV": -0.03}}, {"form": "in place of Ir, on the plane (the roomiest site)", "r²SCAN": {"site_without_the_guest": {"neighbours": "12 Ir at a mean 2.85 Å", "Voronoi_volume_A3": 16.9}, "guest_to_neighbours_A": {"Ir": [2.76, 2.77, 2.8, 2.8, 2.8, 2.81, 2.9, 2.9, 2.91, 2.91, 2.92, 2.93]}, "guest_Voronoi_volume_A3": 17.0, "largest_move_of_the_host_A": 0.03, "guest_Bader_charge_e": 2.08, "segregation_energy_eV": 0.15}}], "lowest_form": {"segregation_energy_eV": {"r²SCAN": -0.41, "PBEsol": -0.46, "RPBE": -0.39}, "agreement": "The methods agree on the sign. In r²SCAN, PBEsol and RPBE the boundary binds the guest. They span 0.07 eV, or 15% of the largest."}, "cohesion": {"method": "The cell is parted at the weakest cut that was found for the clean boundary (others may be as weak) by 13 Å of vacuum, with a dipole correction, and relaxed. The change in the work of separation is the guest's energy on the faces less that in its lowest form at the boundary (Rice and Wang's measure), so a positive one strengthens it and a negative one embrittles it. This is ideal brittle parting, with no plasticity, and it matters only as far as the guest gathers there. r²SCAN relaxed 3 of the potential's forms on the faces. Some places that would also draw an added Ir atom out of the perfect crystal aren't counted for an added guest.", "lab_check": "This sort passed its lab check, of the sign of a guest's effect on cohesion in metals. Most of those measurements are loose, and the size of the change is unchecked.", "doubts": ["Some of these results are doubtful; see the notes after them."], "with_the_guest_in_its_lowest_form_on_or_just_under_either_face": {"form": "in place of Ir, in the outermost plane of a face", "r²SCAN": {"site_without_the_guest": {"neighbours": "6 Ir at a mean 2.63 Å"}, "guest_to_neighbours_A": {"Ir": [2.54, 2.54, 2.57, 2.68, 2.68, 2.71]}, "largest_move_of_the_host_A": 0.04, "guest_Bader_charge_e": 1.78, "change_in_work_function_eV": -0.11, "segregation_energy_eV": -0.98}, "change_in_work_of_separation_eV_per_guest": {"r²SCAN": -0.57, "PBEsol": -0.69, "RPBE": -0.42}, "at_this_coverage": {"r²SCAN": {"J_m2": -0.11, "percent_of_the_clean_work": -2.2}}, "agreement": "The methods agree on the sign. In r²SCAN, PBEsol and RPBE it lowers the work of separation of the boundary. They span 0.27 eV, or 39% of the largest."}, "with_the_guest_left_where_that_cut_finds_it": "the same form", "notes_on_the_results": {"doubts": ["So its faces are metastable, and the value of a guest that disturbs them is unsure by up to about 0.5 eV."]}}, "structure": {"about": "The lowest form at the boundary, relaxed in r²SCAN, in Å, from the guest outwards. The boundary is normal to z.", "cell": [[9.612, 4.299, 0.0], [0.0, 8.598, 0.0], [0.0, 0.0, 26.601]], "atoms": "Al 0.00 0.00 0.00; Ir 0.00 -0.12 2.38; Ir 0.00 0.87 -2.42; Ir 1.91 -0.89 -1.49; Ir -1.91 -0.89 -1.49; Ir 1.96 1.71 -0.64; Ir -1.96 1.71 -0.64; Ir 0.00 -2.63 -0.65; Ir 0.00 2.44 1.22; Ir -1.93 -1.83 1.26; Ir 1.93 -1.83 1.26; Ir 0.00 -1.73 -3.21; Ir 0.00 3.39 -1.52; Ir 3.84 -0.05 0.04; Ir -3.84 -0.05 0.04; Ir 1.92 1.66 3.08; Ir -1.91 1.66 3.08; Ir 0.00 -2.64 3.09; Ir 1.92 -0.92 3.99; Ir -1.92 -0.92 3.99; Ir 1.92 -0.02 -4.10; Ir -1.92 -0.02 -4.10; Ir -1.93 2.56 -3.24; Ir 1.93 2.56 -3.24; Ir -3.85 -0.09 2.44; Ir 3.85 -0.09 2.44; Ir 1.92 -3.43 -2.43; Ir -1.92 -3.43 -2.43; Ir 3.84 0.85 -2.43; Ir -3.84 0.85 -2.43; Ir 1.93 4.25 0.04; Ir -3.85 -2.60 -0.62; Ir 3.86 2.48 1.26; Ir -3.86 2.48 1.26; Ir -1.94 -4.35 0.03; Ir 0.00 0.82 4.90; Ir 1.93 4.20 2.44; Ir 0.00 3.37 4.01; Ir 0.00 1.70 -5.02; Ir 3.85 -1.74 -3.26; Ir -3.85 -1.74 -3.26; Ir -1.92 -4.40 2.44; Ir 3.86 3.43 -1.55; Ir -3.84 -2.64 3.11; Ir 0.00 -0.89 -5.79; Ir 0.00 4.28 -4.11; Ir 1.92 -2.60 -5.02; Ir -1.92 -2.60 -5.02; Ir 0.00 -1.77 5.71; Ir 3.85 0.82 4.91; Ir -3.85 0.82 4.91; Ir -1.92 -3.48 4.91; Ir 3.85 3.38 4.01; Ir 1.92 2.52 5.71; Ir -1.92 2.52 5.71; Ir 3.85 1.70 -5.01; Ir -3.85 1.70 -5.01; Ir -3.86 -5.16 -1.55; Ir 1.92 -0.05 6.58; Ir -1.92 -0.05 6.58; Ir 1.92 3.41 -5.80; Ir -1.92 3.41 -5.80; Ir 3.84 -0.89 -5.81; Ir -1.93 0.82 -6.70; Ir -3.84 -0.89 -5.81; Ir 1.93 0.82 -6.70; Ir 3.84 4.28 -4.12; Ir -3.84 -4.31 -4.12; Ir 3.84 -1.78 5.71; Ir -3.84 -1.78 5.72; Ir 3.85 6.00 -0.63; Ir 1.92 5.12 4.91; Ir 0.00 -3.47 -6.70; Ir -3.85 -5.22 4.01; Ir 0.00 1.66 7.48; Ir 3.85 5.96 3.11; Ir 0.00 4.25 6.59; Ir 0.00 2.54 -7.57; Ir 1.92 -1.75 -7.58; Ir -1.92 -1.75 -7.58; Ir 1.92 -2.64 7.49; Ir -1.92 -2.64 7.49; Ir 0.00 -0.93 8.27; Ir 0.00 -0.06 -8.39; Ir -3.84 -3.48 -6.70; Ir 3.85 1.66 7.49; Ir -3.85 1.66 7.49; Ir 3.85 4.25 6.59; Ir -3.84 -4.35 6.59; Ir 3.84 2.55 -7.58; Ir -3.85 2.55 -7.58; Ir -1.92 3.37 8.27; Ir 1.92 3.37 8.27; Ir 3.84 -0.93 8.27; Ir -3.84 -0.93 8.27; Ir 3.85 -0.05 -8.39; Ir -3.85 -0.05 -8.39; Ir 3.84 5.12 -6.70; Ir 1.92 0.79 9.17; Ir -1.92 0.79 9.17; Ir 1.92 4.25 -8.39; Ir 1.92 1.69 -9.28; Ir -1.92 1.69 -9.28; Ir 0.00 -2.61 -9.28; Ir -1.92 -4.35 -8.39; Ir 0.00 -3.51 9.17; Ir 0.00 2.51 10.04; Ir -3.85 -2.61 -9.28; Ir -1.92 -1.79 10.05; Ir 1.92 -1.79 10.05; Ir 1.92 -0.90 -10.19; Ir -1.92 -0.90 -10.19; Ir -3.85 -3.51 9.18; Ir 0.00 3.40 -10.19; Ir 0.00 -0.09 10.86; Ir 0.00 0.86 -10.86; Ir 3.85 2.51 10.05; Ir -3.85 2.51 10.05; Ir 3.84 5.09 9.18; Ir 3.84 3.40 -10.19; Ir 3.84 -0.08 10.86; Ir -3.85 -0.08 10.86; Ir 1.92 -3.44 -10.86; Ir -1.92 -3.44 -10.86; Ir 3.84 0.86 -10.86; Ir -3.85 0.86 -10.86; Ir 3.84 5.99 -9.29; Ir 1.92 4.21 10.86; Ir -1.92 -4.38 10.86; Ir 1.92 1.66 11.75; Ir -1.92 1.66 11.75; Ir 0.00 -2.64 11.75; Ir -3.85 -5.20 -10.19; Ir 0.00 -1.71 -12.06; Ir 1.92 2.59 -12.06; Ir -1.92 2.59 -12.06; Ir -3.84 -2.64 11.76; Ir 3.84 -1.71 -12.06; Ir -3.85 -1.71 -12.06; Ir 1.92 -0.92 12.67; Ir -1.92 -0.92 12.67; Ir 0.00 3.38 12.67; Ir 0.00 0.83 -13.27; Ir 3.84 3.38 12.67; Ir 3.84 5.96 11.76; Ir 3.84 0.83 -13.27; Ir -3.85 0.83 -13.27; Ir -1.92 -3.46 -13.27; Ir -3.85 -5.22 12.67; Ir 1.92 5.13 -13.27"}, "run_times": ["relaxations with the learned potential PET-MAD, which propose the guest's sites, 3 runs (108 to 150 atoms): 101 to 189 s each on 16 vCPUs (AMD EPYC, Intel Xeon).", "r²SCAN relaxation, 3 runs (108 to 109 atoms): 135 to 451 s each on 8 vCPUs (AMD EPYC).", "r²SCAN single point, with a search for lower electronic states, in the DFT code, 3 runs (108 to 150 atoms): 302 to 1,207 s each on 16 vCPUs (AMD EPYC).", "PBEsol stresses of the perfect crystal, for its lattice, in the DFT code (1 atoms): 5 s on 16 vCPUs (AMD EPYC).", "PBEsol single point, with a search for lower electronic states, in the DFT code, 2 runs (108 atoms): 139 to 180 s each on 8 vCPUs (AMD EPYC).", "RPBE stresses of the perfect crystal, for its lattice, in the DFT code (1 atoms): 5 s on 16 vCPUs (AMD EPYC).", "RPBE single point, with a search for lower electronic states, in the DFT code, 2 runs (108 atoms): 145 to 211 s each on 8 vCPUs (AMD EPYC).", "r²SCAN relaxation, 7 runs (150 atoms): 15 to 23 s each on one H200.", "r²SCAN relaxation, 8 runs (150 atoms): 225 to 446 s each on 16 vCPUs (AMD EPYC, Intel Xeon).", "r²SCAN single point, with a search for lower electronic states, in the DFT code, 8 runs (150 atoms): 65 to 125 s each on one H200.", "PBEsol single point, with a search for lower electronic states, in the DFT code, 2 runs (150 atoms): 24 to 31 s each on one H200.", "PBEsol single point, with a search for lower electronic states, in the DFT code, 2 runs (150 atoms): 548 to 561 s each on 16 vCPUs (AMD EPYC).", "RPBE single point, with a search for lower electronic states, in the DFT code (150 atoms): 28 s on one H200.", "RPBE single point, with a search for lower electronic states, in the DFT code, 2 runs (150 atoms): 440 to 690 s each on 16 vCPUs (AMD EPYC).", "r²SCAN single point, with a search for lower electronic states, in the DFT code, 3 runs (150 atoms): 130 to 144 s each on one H100.", "RPBE single point, with a search for lower electronic states, in the DFT code (150 atoms): 42 s on one H100."]}